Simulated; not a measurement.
{"series": "Wet etching by water, helped by HF, with 3 further water molecules: Si–OSiH₃, with OSiH₃ or CH₃ on the centre", "what_changes": "the number of CH₃ groups on the centre", "about": "These values are gathered from the members' own records, and the series may have further members that aren't given here. A pair of members is compared in the methods that have both. The methods disagree on it if two put it in opposite orders, each by more than any stated margin, and it's otherwise too close to tell if one is within that margin. Signs are counted likewise. A percentage is null where the mean size is within the margin. Agreement between methods doesn't show that they're right.", "quantities": [{"quantity": "the free-energy barrier at 25 °C, in kJ/mol, as the largest rise from the separate reactants, their complex or an intermediate", "methods_and_checks": ["Each cluster is a free molecule, whose name gives the bond that breaks after a dash, or as atoms 1 and 2 of its SMILES, and one step's rate isn't a film's etch rate. The functionals' values are def2-TZVPD single points by PySCF 2.15.1, in SMD water unless another continuum is named, on B3LYP-D4's structures, which a learned potential proposed, and with B3LYP-D4's vibrations. Any CCSD(T) is Psi4 1.11's DLPNO, with MP2's correction to the basis limit and ωB97M-V's solvation. The separate reactants are the cluster alone, and the etchant with its waters, each at 1 mol/L but for water, which is pure. Every method's barrier is along the path whose top is the lowest found by ωB97M-V, though it may start from a minimum beside that path, and every method's highest free energy is on that same path, which needn't be the lowest by the other methods. These calculations missed their check against measurements. ωB97M-V's barriers are 13 kJ/mol (17%) off on average for molecules in water, and order 49 of 53 clearly different pairs rightly, but its differences are about as far off as the measured ones are large. Against films' etch rates it's 27 kJ/mol (30%) off for Si, Ge and their compounds, and 44 (54%) too low for metals' oxides. It orders only 24 of 35 clear pairs of films rightly, and wrongly makes nitride faster than silica in dilute HF, and Ge slower than Si in H₂O₂.", "Water's own path also runs in such a bath, so a barrier above water's doesn't mean that this etchant slows the step."], "members": [{"member": "Si(OSiH₃)₂(CH₃)–OSiH₃", "note": "Direct.", "ωB97M-V": 105.0, "PBE0-D3(BJ)": 103.3, "r²SCAN-D4": 93.8, "LC-ωPBE-D3(BJ)": 100.6, "ωB97M-V in C-PCM": 114.5}, {"member": "Si(CH₃)₃–OSiH₃", "note": "Direct.", "ωB97M-V": 108.2, "PBE0-D3(BJ)": 111.7, "r²SCAN-D4": 106.7, "LC-ωPBE-D3(BJ)": 109.7, "ωB97M-V in C-PCM": 118.7}], "agreement": {"margin": 4.0, "all methods": {"on_each_member's_sign": {"agree": 2, "disagree": 0}, "on_each_pair's_order": {"agree": 0, "disagree": 0, "too_close_to_tell": 1}}, "PBE0-D3(BJ) against ωB97M-V": {"on_each_member's_sign": {"agree": 2, "disagree": 0}, "on_each_pair's_order": {"agree": 0, "disagree": 0, "too_close_to_tell": 1}, "mean_difference": 0.9, "mean_absolute_difference_as_percent_of_the_mean_size": 2.4, "mean_absolute_difference_in_changes_between_members_as_percent_of_their_mean_size": null}, "r²SCAN-D4 against ωB97M-V": {"on_each_member's_sign": {"agree": 2, "disagree": 0}, "on_each_pair's_order": {"agree": 0, "disagree": 0, "too_close_to_tell": 1}, "mean_difference": -6.35, "mean_absolute_difference_as_percent_of_the_mean_size": 6.0, "mean_absolute_difference_in_changes_between_members_as_percent_of_their_mean_size": null}, "LC-ωPBE-D3(BJ) against ωB97M-V": {"on_each_member's_sign": {"agree": 2, "disagree": 0}, "on_each_pair's_order": {"agree": 0, "disagree": 0, "too_close_to_tell": 1}, "mean_difference": -1.45, "mean_absolute_difference_as_percent_of_the_mean_size": 2.8, "mean_absolute_difference_in_changes_between_members_as_percent_of_their_mean_size": null}, "ωB97M-V in C-PCM against ωB97M-V": {"on_each_member's_sign": {"agree": 2, "disagree": 0}, "on_each_pair's_order": {"agree": 0, "disagree": 0, "too_close_to_tell": 1}, "mean_difference": 10.0, "mean_absolute_difference_as_percent_of_the_mean_size": 9.4, "mean_absolute_difference_in_changes_between_members_as_percent_of_their_mean_size": null}}}, {"quantity": "the path's highest free energy above the separate reactants at 25 °C, in kJ/mol", "methods_and_checks": ["Each cluster is a free molecule, whose name gives the bond that breaks after a dash, or as atoms 1 and 2 of its SMILES, and one step's rate isn't a film's etch rate. The functionals' values are def2-TZVPD single points by PySCF 2.15.1, in SMD water unless another continuum is named, on B3LYP-D4's structures, which a learned potential proposed, and with B3LYP-D4's vibrations. Any CCSD(T) is Psi4 1.11's DLPNO, with MP2's correction to the basis limit and ωB97M-V's solvation. The separate reactants are the cluster alone, and the etchant with its waters, each at 1 mol/L but for water, which is pure. Every method's barrier is along the path whose top is the lowest found by ωB97M-V, though it may start from a minimum beside that path, and every method's highest free energy is on that same path, which needn't be the lowest by the other methods. These calculations missed their check against measurements. ωB97M-V's barriers are 13 kJ/mol (17%) off on average for molecules in water, and order 49 of 53 clearly different pairs rightly, but its differences are about as far off as the measured ones are large. Against films' etch rates it's 27 kJ/mol (30%) off for Si, Ge and their compounds, and 44 (54%) too low for metals' oxides. It orders only 24 of 35 clear pairs of films rightly, and wrongly makes nitride faster than silica in dilute HF, and Ge slower than Si in H₂O₂.", "Water's own path also runs in such a bath, so a barrier above water's doesn't mean that this etchant slows the step."], "members": [{"member": "Si(OSiH₃)₂(CH₃)–OSiH₃", "ωB97M-V": 105.0, "PBE0-D3(BJ)": 103.3, "r²SCAN-D4": 93.8, "LC-ωPBE-D3(BJ)": 100.6, "ωB97M-V in C-PCM": 114.5}, {"member": "Si(CH₃)₃–OSiH₃", "ωB97M-V": 108.2, "PBE0-D3(BJ)": 111.7, "r²SCAN-D4": 106.7, "LC-ωPBE-D3(BJ)": 109.7, "ωB97M-V in C-PCM": 118.7}], "agreement": {"margin": 4.0, "all methods": {"on_each_member's_sign": {"agree": 2, "disagree": 0}, "on_each_pair's_order": {"agree": 0, "disagree": 0, "too_close_to_tell": 1}}, "PBE0-D3(BJ) against ωB97M-V": {"on_each_member's_sign": {"agree": 2, "disagree": 0}, "on_each_pair's_order": {"agree": 0, "disagree": 0, "too_close_to_tell": 1}, "mean_difference": 0.9, "mean_absolute_difference_as_percent_of_the_mean_size": 2.4, "mean_absolute_difference_in_changes_between_members_as_percent_of_their_mean_size": null}, "r²SCAN-D4 against ωB97M-V": {"on_each_member's_sign": {"agree": 2, "disagree": 0}, "on_each_pair's_order": {"agree": 0, "disagree": 0, "too_close_to_tell": 1}, "mean_difference": -6.35, "mean_absolute_difference_as_percent_of_the_mean_size": 6.0, "mean_absolute_difference_in_changes_between_members_as_percent_of_their_mean_size": null}, "LC-ωPBE-D3(BJ) against ωB97M-V": {"on_each_member's_sign": {"agree": 2, "disagree": 0}, "on_each_pair's_order": {"agree": 0, "disagree": 0, "too_close_to_tell": 1}, "mean_difference": -1.45, "mean_absolute_difference_as_percent_of_the_mean_size": 2.8, "mean_absolute_difference_in_changes_between_members_as_percent_of_their_mean_size": null}, "ωB97M-V in C-PCM against ωB97M-V": {"on_each_member's_sign": {"agree": 2, "disagree": 0}, "on_each_pair's_order": {"agree": 0, "disagree": 0, "too_close_to_tell": 1}, "mean_difference": 10.0, "mean_absolute_difference_as_percent_of_the_mean_size": 9.4, "mean_absolute_difference_in_changes_between_members_as_percent_of_their_mean_size": null}}}]}